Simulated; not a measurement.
{"formula": "Ca3Sb2", "space_group": "P-3m1", "property": "band gap", "method": {"name": "HSE06, without phonons or spin–orbit coupling, but for the values that name the coupling", "program": "dft", "known_error": "In our tests on 150 semiconductors to which it gave 1 to 4 eV, HSE06 missed the measured gap by 0.3 eV on average, and was up to about 1 eV too narrow in ionic ones."}, "notes": ["The change that spin–orbit coupling makes to the gap is from HSE06 made self-consistent with it.", "In our tests on 16 gaps under 4 eV, HSE06 with the coupling was 0.2 eV narrower than measured on average, and it can be 1 eV narrower in an ionic crystal."], "caution": "The crystal's structure or ground state is in some doubt; see the notes after the results.", "structure": {"cell": {"a": 5.123, "c": 7.342}, "sites": [["Ca", "1a", 0, 0, 0], ["Ca", "2d", "1/3", "2/3", 0.337], ["Sb", "2d", "1/3", "2/3", 0.7779]], "relaxed_in": "r²SCAN+rVV10", "starting_structure": "a guess, made by putting other elements into another crystal's structure, and relaxing or resizing it with learned potentials"}, "values": {"band_gap_eV": 1.33, "gap_type": "indirect", "valence_top_at": "Γ", "conduction_bottom_at": "M", "least_direct_gap_eV": 1.94, "least_direct_gap_at": "Γ", "band_gap_with_spin_orbit_eV": 1.28, "least_direct_gap_with_spin_orbit_eV": 1.9}, "ground_state": {"method": "r²SCAN+rVV10", "program": "dft", "energy_above_hull_meV_per_atom": 31, "band_gap_eV": 1.06, "band_gap_with_spin_orbit_eV": 1.02, "magnetic_order": "none"}, "notes_on_the_results": {"notes": ["The remaining notes are on the crystal's structure and ground state.", "Another structure of this formula, one built by analogy with a form of Ca₂CdSb₂, in space group Pnma, lies 28 meV per atom below the crystal."]}, "run_times": {"this_property": ["HSE06 single point with band energies (5 atoms, 108 k-points, bands at 1 k-point): 16 s on 16 vCPUs (AMD EPYC).", "HSE06 single point (5 atoms, 36 k-points): 8 s on 16 vCPUs (AMD EPYC).", "HSE06+SOC single point (5 atoms, 36 k-points): 23 s on 16 vCPUs (AMD EPYC).", "Together these used 13 vCPU-minutes."]}}